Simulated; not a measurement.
{"material": "P-3m1 MgO₂H₂(0001) on Pm-3m KTaO₃(110)", "family": "junctions of semiconductors and insulators", "design": {"substrate": "KTaO3", "film": "MgO2H2", "fit": 1}, "method": "One abrupt interface between two stoichiometric slabs in vacuum, at 0 K, with the film strained to the substrate. Indices are on the axes of each space group's standard setting. Each crystal was relaxed beforehand in r²SCAN+rVV10 in VASP. The learned potential PET-MAD ranked its faces and endings, and with D3 chose the arrangement, and but for magnetic metals and some other magnets set the film's thinning and inner displacements and each slab's far face, which DFT holds as they are. r²SCAN+rVV10 in our DFT code (PAW, 480 eV, dipole correction) relaxed up to 6 Å on each side of the interface, and the same atoms of each slab alone, for up to three pairs of endings. The values are those of the pair with the highest work of separation less the cost of its two cuts, which is the potential's less what the bare slabs gain in DFT. Band edges are those of the unstrained bulk crystals in HSE06, plus any spin–orbit shift from r²SCAN in VASP, lined up by the atoms' potentials in each slab's middle, and followed to the interface along any field there.", "check_against_measurements": {"summary": "The valence offsets were compared with published measurements on 103 pairs, whatever face was measured, and the conduction offsets on 40, many of them derived from measured gaps. They were 0.91 and 0.93 eV off (root mean square). Half of the valence offsets were within 0.38 eV, but 19 missed by over 1 eV, and the worst by 3.9 eV. Sorted afterwards, those with a face that is said to be made neutral by a partly filled plane, or with a warning of a field, did no better than predicting no change, and those with a gap of over 6 eV were about 1.2 eV off. The work and the dipole are unchecked. About a fifth of the library was added after this comparison: most of its magnets, ordered alloys and semimetals, every crystal of over 24 atoms, and those with Pr, Nd or a noble gas.", "properties": {"valence offset": {"bar": "missed, with a mean error in a change of 0.92 eV, against a bar of 0.35 and 1.76 for predicting no change", "least_change_taken_as_resolved": "0.95 eV"}, "conduction offset": {"bar": "missed, with a mean error in a change of 0.70 eV, against a bar of 0.35 and 1.42 for predicting no change", "least_change_taken_as_resolved": "0.95 eV"}}}, "warnings": ["Nothing tests how far the two crystals would react in time, or whether this interface could be grown. Other faces, endings or oxygen contents can give very different values."], "caution": "Some of these results are doubtful; see the notes after them.", "substrate": {"formula": "KTaO3", "space_group": "Pm-3m", "lattice_lengths_A": [3.982, 3.982, 3.982], "face": "(110)", "cells_in_the_ending": 1, "outer_planes_before_relaxing": "O, KTaO at 1.4 Å, O₂ at 2.8 Å (the cut goes through a plane of O₂, and leaves it partly filled, with O)", "on_the_relaxed_bare_face": "each element's outermost atom lies at a depth of 0.0 Å for O, 0.7 Å for K and 1.4 Å for Ta", "hse06_gap_eV": 3.43, "r2scan_rvv10_gap_without_spin_orbit_coupling_eV": 2.63, "spin_orbit_coupling_included": true, "bare_ionisation_energy_eV": 7.62, "bare_electron_affinity_eV": 4.19}, "film": {"formula": "MgO2H2", "space_group": "P-3m1", "lattice_lengths_A": [3.12, 3.12, 4.574], "face": "(0001)", "cells_in_the_ending": 1, "outer_planes_before_relaxing": "H, O at 1.0 Å, Mg at 2.0 Å", "on_the_relaxed_bare_face": "each element's outermost atom lies at a depth of 0.0 Å for H, 1.0 Å for O and 2.0 Å for Mg", "note": "The lattice lengths are the unstrained crystal's, and the bare levels the strained film's.", "hse06_gap_eV": 6.54, "r2scan_rvv10_gap_without_spin_orbit_coupling_eV": 5.34, "spin_orbit_coupling_included": false, "bare_ionisation_energy_eV": 5.52, "bare_electron_affinity_eV": -1.02}, "fit": "8 cells of MgO₂H₂(0001) on 3 of KTaO₃(110), with [1-100] along [1-10], in 67.3 Å² and 265 atoms; the film is strained by +4.2% and −4.3% in the plane and +0.5% along its normal", "values": {"valence_offset_eV": 0.64, "conduction_offset_eV": 3.75, "work_of_separation_J_per_m2": 0.48, "shortest_distance_across_A": 1.7, "interface_dipole_eV": -1.46, "alignment": "staggered (type II), with the lower conduction edge in KTaO₃ and the higher valence edge in MgO₂H₂"}, "standard_errors": {}, "definitions": {"valence_offset_eV": "The film's valence edge less the substrate's.", "conduction_offset_eV": "The film's conduction edge less the substrate's.", "work_of_separation_J_per_m2": "The energy to part the interface into two relaxed slabs, with the film still strained.", "shortest_distance_across_A": "The shortest distance between an atom of the substrate and one of the film.", "interface_dipole_eV": "How far joining raises the film's levels against the substrate's, from where a common vacuum level puts them."}, "search": ["the learned potential PET-MAD, with D3's dispersion, relaxed 32 placings, and has a work of separation of 0.56 J/m² for this one", "KTaO₃ ends, before relaxing and in one cell of its face, in O, KTaO at 1.4 Å, O₂ at 2.8 Å (the cut goes through a plane of O₂, and leaves it partly filled, with O)", "MgO₂H₂ ends, before relaxing and in one cell of its face, in H, O at 1.0 Å, Mg at 2.0 Å"], "other_endings": [], "bonding": "shortest distance across 1.70 Å (H–O, the film's atom first); contacts within 1.17 times their covalent radii and 0.7 Å of both atoms' shortest: H–K 3.0 per nm² at 2.45–2.46 Å, O–K 7.4 per nm² at 2.75–3.01 Å", "structure": {"cell_A": [[0.0, 5.631, 0.0], [-11.946, 0.0, 0.0], [0.0, 0.0, 51.84]], "symbols": "O K Ta O O O K Ta O O O K Ta O O O K Ta O O O K Ta O O O K Ta O O O K Ta O O O K Ta O O O K Ta O O O K Ta O O O K Ta O O O K Ta O O O K Ta O O O K Ta O O O K Ta O O O K Ta O O O K Ta O O O K Ta O O O K Ta O O O K Ta O O O K Ta O O H O Mg O H H O Mg O H H O Mg O H H O Mg O H H O Mg O H H O Mg O H H O Mg O H H O Mg O H H O Mg O H H O Mg O H H O Mg O H H O Mg O H H O Mg O H H O Mg O H H O Mg O H H O Mg O H H O Mg O H H O Mg O H H O Mg O H H O Mg O H H O Mg O H H O Mg O H H O Mg O H H O Mg O H H O Mg O H H O Mg O H H O Mg O H H O Mg O H H O Mg O H H O Mg O H H O Mg O H H O Mg O H", "substrate_atoms": 105, "positions_from_the_learned_potential_A": [[-5.97, 3.97, 6.51], [-7.97, 5.55, 7.27], [-5.98, 2.9, 7.94], [-7.96, 2.58, 7.86], [-5.97, 1.14, 9.06], [-5.98, 4.09, 9.35], [-7.97, 2.82, 10.69], [-5.97, 0.05, 10.63], [-7.96, 5.62, 10.67], [-5.97, 4.22, 12.05], [-5.97, 1.41, 12.05], [-7.96, 0.0, 13.45], [-5.97, 2.82, 13.45], [-7.96, 2.82, 13.45], [-5.97, 1.41, 14.86], [-5.97, 4.22, 14.86], [-7.96, 2.82, 16.27], [-5.97, 0.0, 16.27], [-7.96, 0.0, 16.27], [-5.97, 4.22, 17.68], [-5.97, 1.41, 17.68], [-7.96, 0.0, 19.09], [-5.97, 2.82, 19.09], [-7.96, 2.82, 19.09], [-5.97, 1.41, 20.56], [-5.96, 4.2, 20.49], [-7.98, 2.79, 21.85], [-6.02, 0.01, 21.91], [-7.96, 5.58, 21.87], [-5.96, 4.04, 23.19], [-5.99, 1.07, 23.52], [-7.89, 5.51, 25.52], [-5.97, 2.8, 24.54], [-7.96, 2.55, 24.66], [-5.96, 3.71, 26.12], [-1.99, 3.97, 6.51], [-3.98, 5.55, 7.27], [-2.0, 2.9, 7.94], [-3.98, 2.58, 7.86], [-1.99, 1.14, 9.06], [-1.99, 4.09, 9.35], [-3.98, 2.82, 10.69], [-1.99, 0.05, 10.63], [-3.98, 5.62, 10.67], [-1.99, 4.22, 12.05], [-1.99, 1.41, 12.05], [-3.98, 0.0, 13.45], [-1.99, 2.82, 13.45], [-3.98, 2.82, 13.45], [-1.99, 1.41, 14.86], [-1.99, 4.22, 14.86], [-3.98, 2.82, 16.27], [-1.99, 0.0, 16.27], [-3.98, 0.0, 16.27], [-1.99, 4.22, 17.68], [-1.99, 1.41, 17.68], [-3.98, 0.0, 19.09], [-1.99, 2.82, 19.09], [-3.98, 2.82, 19.09], [-1.98, 1.41, 20.57], [-1.99, 4.2, 20.49], [-3.99, 2.79, 21.84], [-2.04, 0.01, 21.91], [-3.97, 5.6, 21.88], [-2.0, 4.04, 23.2], [-1.94, 1.07, 23.53], [-3.97, 5.55, 26.09], [-2.02, 2.79, 24.54], [-3.97, 2.48, 24.65], [-1.97, 3.68, 26.13], [-9.95, 3.97, 6.51], [-0.0, 5.55, 7.27], [-9.96, 2.9, 7.94], [-0.0, 2.58, 7.86], [-9.95, 1.14, 9.06], [-9.96, 4.09, 9.35], [-0.0, 2.82, 10.69], [-9.96, 0.05, 10.63], [-0.0, 5.62, 10.67], [-9.96, 4.22, 12.05], [-9.96, 1.41, 12.05], [0.0, 0.0, 13.45], [-9.96, 2.82, 13.45], [0.0, 2.82, 13.45], [-9.96, 1.41, 14.86], [-9.96, 4.22, 14.86], [0.0, 2.82, 16.27], [-9.96, 0.0, 16.27], [0.0, 0.0, 16.27], [-9.96, 4.22, 17.68], [-9.96, 1.41, 17.68], [0.0, 0.0, 19.09], [-9.96, 2.82, 19.09], [0.0, 2.82, 19.09], [-9.95, 1.4, 20.56], [-9.95, 4.19, 20.5], [-0.0, 2.79, 21.85], [-10.0, 0.02, 21.92], [-11.94, 5.57, 21.88], [-9.94, 4.07, 23.22], [-9.94, 1.11, 23.5], [-0.07, 5.5, 25.56], [-9.97, 2.84, 24.58], [-11.93, 2.55, 24.66], [-9.93, 3.8, 26.14], [-6.92, 0.23, 45.33], [-6.93, 0.18, 44.38], [-5.44, 1.14, 43.35], [-5.43, 4.92, 42.3], [-5.44, 4.87, 41.35], [-6.93, 0.22, 40.71], [-6.93, 0.19, 39.74], [-5.44, 1.15, 38.7], [-5.44, 4.92, 37.66], [-5.44, 4.89, 36.7], [-6.93, 0.22, 36.11], [-6.93, 0.19, 35.14], [-5.44, 1.15, 34.1], [-5.44, 4.92, 33.07], [-5.5, 4.91, 32.11], [-7.05, 0.3, 31.41], [-6.95, 0.21, 30.46], [-5.46, 1.14, 29.37], [-5.45, 4.9, 28.43], [-5.7, 4.5, 27.58], [-9.91, 0.23, 45.33], [-9.92, 0.18, 44.38], [-8.42, 1.14, 43.35], [-8.42, 4.92, 42.3], [-8.42, 4.87, 41.35], [-9.92, 0.22, 40.71], [-9.92, 0.19, 39.74], [-8.43, 1.15, 38.7], [-8.43, 4.92, 37.66], [-8.43, 4.89, 36.7], [-9.92, 0.22, 36.11], [-9.92, 0.19, 35.14], [-8.43, 1.15, 34.1], [-8.43, 4.92, 33.07], [-8.49, 4.86, 32.11], [-9.92, 0.41, 31.45], [-9.92, 0.23, 30.51], [-8.44, 1.15, 29.35], [-8.45, 4.87, 28.43], [-8.83, 4.49, 27.62], [-8.42, 3.04, 45.33], [-8.42, 2.99, 44.38], [-6.93, 3.96, 43.35], [-6.93, 2.1, 42.3], [-6.93, 2.05, 41.35], [-8.43, 3.04, 40.71], [-8.43, 3.01, 39.74], [-6.93, 3.96, 38.7], [-6.93, 2.1, 37.66], [-6.93, 2.07, 36.7], [-8.43, 3.04, 36.11], [-8.43, 3.01, 35.14], [-6.93, 3.96, 34.1], [-6.93, 2.1, 33.07], [-6.84, 2.07, 32.11], [-8.32, 2.97, 31.53], [-8.41, 3.0, 30.57], [-6.95, 3.96, 29.5], [-6.94, 2.13, 28.4], [-6.8, 2.45, 27.5], [-0.95, 0.23, 45.33], [-0.96, 0.18, 44.38], [-11.41, 1.14, 43.35], [-11.41, 4.92, 42.3], [-11.41, 4.87, 41.35], [-0.96, 0.22, 40.71], [-0.96, 0.19, 39.74], [-11.41, 1.15, 38.7], [-11.41, 4.92, 37.66], [-11.41, 4.89, 36.7], [-0.96, 0.22, 36.11], [-0.96, 0.19, 35.14], [-11.41, 1.15, 34.1], [-11.41, 4.92, 33.07], [-11.35, 4.86, 32.11], [-0.85, 0.29, 31.4], [-0.94, 0.21, 30.45], [-11.4, 1.15, 29.35], [-11.39, 4.87, 28.42], [-11.0, 4.49, 27.63], [-11.4, 3.04, 45.33], [-11.41, 2.99, 44.38], [-9.92, 3.96, 43.35], [-9.91, 2.1, 42.3], [-9.92, 2.05, 41.35], [-11.41, 3.04, 40.71], [-11.41, 3.01, 39.74], [-9.92, 3.96, 38.7], [-9.92, 2.1, 37.66], [-9.92, 2.07, 36.7], [-11.41, 3.04, 36.11], [-11.41, 3.01, 35.14], [-9.92, 3.96, 34.1], [-9.92, 2.1, 33.07], [-9.93, 2.17, 32.11], [-11.53, 2.98, 31.52], [-11.43, 3.0, 30.57], [-9.92, 3.97, 29.63], [-9.92, 2.18, 28.47], [-9.92, 2.5, 27.57], [-3.94, 0.23, 45.33], [-3.94, 0.18, 44.38], [-2.45, 1.14, 43.35], [-2.45, 4.92, 42.3], [-2.45, 4.87, 41.35], [-3.95, 0.22, 40.71], [-3.95, 0.19, 39.74], [-2.45, 1.15, 38.7], [-2.45, 4.92, 37.66], [-2.45, 4.89, 36.7], [-3.95, 0.22, 36.11], [-3.95, 0.19, 35.14], [-2.45, 1.15, 34.1], [-2.45, 4.92, 33.07], [-2.41, 4.92, 32.11], [-3.96, 0.26, 31.4], [-3.95, 0.21, 30.44], [-2.44, 1.14, 29.38], [-2.45, 4.9, 28.43], [-2.22, 4.5, 27.57], [-2.44, 3.04, 45.33], [-2.45, 2.99, 44.38], [-0.96, 3.96, 43.35], [-0.95, 2.1, 42.3], [-0.96, 2.05, 41.35], [-2.45, 3.04, 40.71], [-2.45, 3.01, 39.74], [-0.96, 3.96, 38.7], [-0.96, 2.1, 37.66], [-0.96, 2.07, 36.7], [-2.45, 3.04, 36.11], [-2.45, 3.01, 35.14], [-0.96, 3.96, 34.1], [-0.96, 2.1, 33.07], [-1.05, 2.07, 32.11], [-2.52, 3.07, 31.47], [-2.46, 2.99, 30.52], [-0.95, 3.96, 29.49], [-0.95, 2.13, 28.39], [-1.1, 2.44, 27.5], [-5.43, 3.04, 45.33], [-5.44, 2.99, 44.38], [-3.94, 3.96, 43.35], [-3.94, 2.1, 42.3], [-3.94, 2.05, 41.35], [-5.44, 3.04, 40.71], [-5.44, 3.01, 39.74], [-3.95, 3.96, 38.7], [-3.95, 2.1, 37.66], [-3.95, 2.07, 36.7], [-5.44, 3.04, 36.11], [-5.44, 3.01, 35.14], [-3.95, 3.96, 34.1], [-3.95, 2.1, 33.07], [-3.94, 2.05, 32.11], [-5.37, 3.06, 31.47], [-5.43, 2.99, 30.52], [-3.95, 3.96, 29.45], [-3.94, 2.11, 28.35], [-3.93, 2.42, 27.45]], "relaxed_positions_A": [[-5.97, 3.97, 6.51], [-7.97, 5.55, 7.27], [-5.98, 2.9, 7.94], [-7.96, 2.58, 7.86], [-5.97, 1.14, 9.06], [-5.98, 4.09, 9.35], [-7.97, 2.82, 10.69], [-5.97, 0.05, 10.63], [-7.96, 5.62, 10.67], [-5.97, 4.22, 12.05], [-5.97, 1.41, 12.05], [-7.96, 0.0, 13.45], [-5.97, 2.82, 13.45], [-7.96, 2.82, 13.45], [-5.97, 1.41, 14.86], [-5.97, 4.22, 14.86], [-7.96, 2.82, 16.27], [-5.97, 0.0, 16.27], [-7.96, 0.0, 16.27], [-5.97, 4.22, 17.68], [-5.97, 1.41, 17.68], [-7.96, 0.0, 19.09], [-5.97, 2.82, 19.09], [-7.96, 2.82, 19.09], [-5.97, 1.41, 20.55], [-5.97, 4.2, 20.47], [-7.98, 2.79, 21.84], [-6.01, 0.01, 21.91], [-7.96, 5.58, 21.85], [-5.96, 4.04, 23.16], [-6.0, 1.07, 23.5], [-7.9, 5.57, 25.7], [-5.96, 2.82, 24.53], [-7.97, 2.54, 24.64], [-5.98, 3.72, 26.1], [-1.99, 3.97, 6.51], [-3.98, 5.55, 7.27], [-2.0, 2.9, 7.94], [-3.98, 2.58, 7.86], [-1.99, 1.14, 9.06], [-1.99, 4.09, 9.35], [-3.98, 2.82, 10.69], [-1.99, 0.05, 10.63], [-3.98, 5.62, 10.67], [-1.99, 4.22, 12.05], [-1.99, 1.41, 12.05], [-3.98, 0.0, 13.45], [-1.99, 2.82, 13.45], [-3.98, 2.82, 13.45], [-1.99, 1.41, 14.86], [-1.99, 4.22, 14.86], [-3.98, 2.82, 16.27], [-1.99, 0.0, 16.27], [-3.98, 0.0, 16.27], [-1.99, 4.22, 17.68], [-1.99, 1.41, 17.68], [-3.98, 0.0, 19.09], [-1.99, 2.82, 19.09], [-3.98, 2.82, 19.09], [-1.99, 1.42, 20.55], [-1.99, 4.2, 20.47], [-3.99, 2.8, 21.83], [-2.02, 0.01, 21.91], [-3.98, 5.6, 21.85], [-1.99, 4.04, 23.17], [-1.95, 1.07, 23.51], [-3.97, 5.58, 26.23], [-2.0, 2.81, 24.52], [-3.98, 2.49, 24.63], [-1.97, 3.69, 26.11], [-9.95, 3.97, 6.51], [-0.0, 5.55, 7.27], [-9.96, 2.9, 7.94], [-0.0, 2.58, 7.86], [-9.95, 1.14, 9.06], [-9.96, 4.09, 9.35], [-0.0, 2.82, 10.69], [-9.96, 0.05, 10.63], [-0.0, 5.62, 10.67], [-9.96, 4.22, 12.05], [-9.96, 1.41, 12.05], [0.0, 0.0, 13.45], [-9.96, 2.82, 13.45], [0.0, 2.82, 13.45], [-9.96, 1.41, 14.86], [-9.96, 4.22, 14.86], [0.0, 2.82, 16.27], [-9.96, 0.0, 16.27], [0.0, 0.0, 16.27], [-9.96, 4.22, 17.68], [-9.96, 1.41, 17.68], [0.0, 0.0, 19.09], [-9.96, 2.82, 19.09], [0.0, 2.82, 19.09], [-9.95, 1.41, 20.54], [-9.95, 4.19, 20.48], [0.0, 2.79, 21.84], [-9.99, 0.02, 21.91], [-11.94, 5.58, 21.85], [-9.95, 4.07, 23.19], [-9.95, 1.11, 23.49], [-0.07, 5.57, 25.75], [-9.96, 2.85, 24.56], [-11.93, 2.54, 24.63], [-9.95, 3.81, 26.11], [-6.92, 0.21, 45.34], [-6.93, 0.16, 44.39], [-5.44, 1.13, 43.36], [-5.43, 4.9, 42.32], [-5.44, 4.85, 41.36], [-6.93, 0.21, 40.72], [-6.93, 0.17, 39.76], [-5.44, 1.13, 38.72], [-5.44, 4.9, 37.68], [-5.44, 4.87, 36.71], [-6.93, 0.21, 36.12], [-6.93, 0.17, 35.16], [-5.44, 1.13, 34.12], [-5.44, 4.9, 33.08], [-5.5, 4.89, 32.12], [-7.06, 0.27, 31.43], [-6.96, 0.19, 30.48], [-5.46, 1.12, 29.42], [-5.45, 4.87, 28.45], [-5.72, 4.47, 27.6], [-9.91, 0.21, 45.34], [-9.92, 0.16, 44.39], [-8.42, 1.13, 43.36], [-8.42, 4.9, 42.32], [-8.43, 4.85, 41.36], [-9.92, 0.21, 40.72], [-9.92, 0.17, 39.76], [-8.43, 1.13, 38.72], [-8.43, 4.9, 37.68], [-8.43, 4.87, 36.71], [-9.92, 0.21, 36.12], [-9.92, 0.17, 35.16], [-8.43, 1.13, 34.12], [-8.43, 4.9, 33.08], [-8.49, 4.82, 32.12], [-9.92, 0.39, 31.47], [-9.92, 0.22, 30.52], [-8.44, 1.13, 29.39], [-8.45, 4.83, 28.44], [-8.82, 4.41, 27.66], [-8.42, 3.03, 45.34], [-8.42, 2.97, 44.39], [-6.93, 3.94, 43.36], [-6.93, 2.09, 42.32], [-6.93, 2.04, 41.36], [-8.43, 3.02, 40.72], [-8.43, 2.99, 39.76], [-6.93, 3.94, 38.72], [-6.93, 2.09, 37.68], [-6.93, 2.05, 36.71], [-8.43, 3.02, 36.12], [-8.43, 2.99, 35.16], [-6.93, 3.94, 34.12], [-6.93, 2.09, 33.08], [-6.82, 2.04, 32.12], [-8.32, 2.91, 31.54], [-8.41, 2.97, 30.59], [-6.95, 3.94, 29.54], [-6.94, 2.09, 28.4], [-6.81, 2.45, 27.52], [-0.95, 0.21, 45.34], [-0.96, 0.16, 44.39], [-11.41, 1.13, 43.36], [-11.41, 4.9, 42.32], [-11.41, 4.85, 41.36], [-0.96, 0.21, 40.72], [-0.96, 0.17, 39.76], [-11.41, 1.13, 38.72], [-11.41, 4.9, 37.68], [-11.41, 4.87, 36.71], [-0.96, 0.21, 36.12], [-0.96, 0.17, 35.16], [-11.41, 1.13, 34.12], [-11.41, 4.9, 33.08], [-11.35, 4.82, 32.12], [-0.84, 0.26, 31.43], [-0.94, 0.19, 30.48], [-11.4, 1.13, 29.4], [-11.39, 4.83, 28.44], [-11.01, 4.42, 27.66], [-11.4, 3.03, 45.34], [-11.41, 2.97, 44.39], [-9.92, 3.94, 43.36], [-9.91, 2.09, 42.32], [-9.92, 2.04, 41.36], [-11.41, 3.02, 40.72], [-11.41, 2.99, 39.76], [-9.92, 3.94, 38.72], [-9.92, 2.09, 37.68], [-9.92, 2.05, 36.71], [-11.41, 3.02, 36.12], [-11.41, 2.99, 35.16], [-9.92, 3.94, 34.12], [-9.92, 2.09, 33.08], [-9.93, 2.15, 32.12], [-11.54, 2.92, 31.54], [-11.43, 2.97, 30.59], [-9.92, 3.96, 29.67], [-9.92, 2.12, 28.45], [-9.93, 2.48, 27.56], [-3.94, 0.21, 45.34], [-3.94, 0.16, 44.39], [-2.45, 1.13, 43.36], [-2.45, 4.9, 42.32], [-2.45, 4.85, 41.36], [-3.95, 0.21, 40.72], [-3.95, 0.17, 39.76], [-2.45, 1.13, 38.72], [-2.45, 4.9, 37.68], [-2.45, 4.87, 36.71], [-3.95, 0.21, 36.12], [-3.95, 0.17, 35.16], [-2.45, 1.13, 34.12], [-2.45, 4.9, 33.08], [-2.4, 4.9, 32.12], [-3.96, 0.22, 31.42], [-3.95, 0.19, 30.46], [-2.44, 1.12, 29.42], [-2.45, 4.87, 28.45], [-2.21, 4.46, 27.6], [-2.44, 3.03, 45.34], [-2.45, 2.97, 44.39], [-0.96, 3.94, 43.36], [-0.96, 2.09, 42.32], [-0.96, 2.04, 41.36], [-2.45, 3.02, 40.72], [-2.45, 2.99, 39.76], [-0.96, 3.94, 38.72], [-0.96, 2.09, 37.68], [-0.96, 2.05, 36.71], [-2.45, 3.02, 36.12], [-2.45, 2.99, 35.16], [-0.96, 3.94, 34.12], [-0.96, 2.09, 33.08], [-1.07, 2.04, 32.12], [-2.52, 3.03, 31.5], [-2.46, 2.97, 30.54], [-0.95, 3.94, 29.54], [-0.96, 2.09, 28.4], [-1.1, 2.45, 27.52], [-5.43, 3.03, 45.34], [-5.44, 2.97, 44.39], [-3.94, 3.94, 43.36], [-3.94, 2.09, 42.32], [-3.95, 2.04, 41.36], [-5.44, 3.02, 40.72], [-5.44, 2.99, 39.76], [-3.95, 3.94, 38.72], [-3.95, 2.09, 37.68], [-3.95, 2.05, 36.71], [-5.44, 3.02, 36.12], [-5.44, 2.99, 35.16], [-3.95, 3.94, 34.12], [-3.95, 2.09, 33.08], [-3.94, 2.01, 32.12], [-5.37, 3.02, 31.5], [-5.43, 2.97, 30.54], [-3.95, 3.94, 29.5], [-3.95, 2.07, 28.36], [-3.93, 2.44, 27.48]], "largest_force_eV_per_A": 0.048}, "notes_on_the_results": {"warnings": ["KTaO₃'s bare levels, and so the dipole, are those of its partly filled plane, and may be far from a real surface's. So may the line-up, where the crystals hardly bond.", "The joined cell has rearranged, moving an atom of K in KTaO₃ by 1.5 Å, and another search could end elsewhere."]}, "run_times": ["structure search with the learned potential PET-MAD and D3 (265 atoms): 1,035 s on 16 vCPUs (AMD EPYC).", "r²SCAN+rVV10 potentials and edges of a bulk crystal in our DFT code, 2 runs (5 atoms): 3 to 4 s each on 16 vCPUs (AMD EPYC).", "HSE06 band edges of a bulk crystal in our DFT code, 2 runs (5 atoms): 6 to 7 s each on 16 vCPUs (AMD EPYC).", "r²SCAN+rVV10 relaxation of a slab in our DFT code, 3 runs (105 to 265 atoms): 85 to 665 s each on 16 vCPUs (AMD EPYC, Intel Xeon).", "r²SCAN+rVV10 single point of a slab in our DFT code, 3 runs (105 to 265 atoms): 18 to 147 s each on 16 vCPUs (AMD EPYC, Intel Xeon)."]}